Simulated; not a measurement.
{"property": "nucleation of a metal on a surface: a small cluster, flat against heaped", "metal": "Pt", "atoms": 5, "substrate": "β-Si₃N₄(10-10) with 4.5 NH₂ and 4.5 NH per nm²", "series": ["Pt clusters on β-Si₃N₄(10-10) with 4.5 NH₂ and 4.5 NH per nm², by the number of atoms", "Clusters of 5 atoms on β-Si₃N₄(10-10) with 4.5 NH₂ and 4.5 NH per nm², by the metal", "Clusters of 5 Pt atoms, by the substrate"], "slab": "The slab was cut from the bulk crystal, with six planes of Si. Its lowest layers are held at the bulk's places, and their cut bonds are capped with H. Its top was annealed with the learned potential PET-MAD-S 1.6, and r²SCAN+rVV10 then chose among several forms. Its cell has 120 atoms.", "method": "Plane-wave PAW DFT, with a dipole correction, a 2×2 k-mesh and 0.03 eV of Gaussian smearing, from which the energies are extrapolated to none. r²SCAN+rVV10 (cutoff 570 eV) chose the structures. PBEsol (510 eV) and rev-vdW-DF2 (510 eV) relaxed those again wherever they give a value, with no wider search. All are on r²SCAN+rVV10's lattice. In the DFT code each final energy had a search for lower electronic states with collinear spins, which doesn't try every magnetic order. There is no spin–orbit, zero-point or thermal term, and no vibrations were calculated. The free atom is in each method's lowest state, which needn't be the real atom's.", "search": "The learned potentials PET-MAD-S v1.6.0 and PET-OMat-S v1.0.0 (with D3) and a third one relaxed 590 random, grown and altered starts, some of them as deep as the lone adatom, and any that split or came within 4.3 Å of its periodic image was dropped. r²SCAN+rVV10 at 450 eV on a 1×1 k-mesh shifted off Γ began to relax 47 of their low structures, and went on with 6, of which 3 had the full settings. A potential also chose some of the relaxations' steps, but every structure here ends on DFT's own forces (at most 0.06 eV/Å, or 0.08 in the other relaxed methods).", "definitions": "A cluster is heaped if an atom sits on top of others, or stands over 1.2 Å above one and clearly further from the slab, so an upright one counts. Any other is called flat, and can be tilted, puckered or even three-dimensional. Either may be a saddle. One under which a bond of the slab has parted counts apart, as reacted. Reactions, alloying and defects weren't searched for. But for their difference, the energies are of the lower of flat and heaped, and a positive binding is a gain.", "known_errors": "This method missed our own marks against measurements. In r²SCAN+rVV10, dimers' binding on metals had a median error of 47% (0.09 eV; always guessing the measured median gives 34%), too strong in 6 of 14, with the right sign in 10 of 11 changes over 0.1 eV. Lone atoms' binding, nearly all on metals, had a median error of 26% (0.53 eV; always guessing the measured median gives 15%), too strong in 21 of 26, with the right sign in 48 of 62 changes over 0.1 eV. Whether the flat cluster of six is the lower gave the observed wetting in 50 of 59 pairs, and wrongly said 'wets' in 9 and 'does not wet' in 0, while guessing that metals alone are wetted gets 50. No nitride, silica or passivated face was among these. A search of twice the effort from another seed, on 25 random pairs of this sort, ended over 0.1 eV lower for 8 of 129 structures and as much higher for 1 (by at most 1.2 eV, or 11% of that one's binding against free atoms). It found 6 forms that the first hadn't, and missed 3. With a denser mesh (and a metal one layer thicker) or a wider sheet, the binding per atom of 12 clusters of four against free atoms moved by at most 0.09 eV (2%). Heaped less flat moved by at most 0.11 eV (10% of its mean size), but for one case whose new search missed the lowest heap, by 2.0 eV.", "doubts": ["Some of these results are doubtful; see the notes after them."], "note": "Its flat form's atoms differ in height by 0.9 Å, so that form isn't a level layer.", "energies_eV": {"heaped less flat, for the whole cluster (positive if flat is lower)": {"r²SCAN+rVV10": 0.06, "PBEsol": 0.03, "rev-vdW-DF2": 0.08}, "binding per atom, against lone adatoms": {"r²SCAN+rVV10": 1.48, "PBEsol": 1.17, "rev-vdW-DF2": 1.41}, "binding of the last atom, against a lone adatom": {"r²SCAN+rVV10": 1.8, "PBEsol": 1.49, "rev-vdW-DF2": 1.91}, "energy per atom over the bulk metal": {"r²SCAN+rVV10": 1.88, "PBEsol": 1.88, "rev-vdW-DF2": 1.71}, "binding per atom, against free atoms": {"r²SCAN+rVV10": 4.23, "PBEsol": 4.53, "rev-vdW-DF2": 4.19}, "binding against two clusters, of 3 and 2 atoms": {"r²SCAN+rVV10": 2.42, "PBEsol": 2.46, "rev-vdW-DF2": 2.41}}, "agreement_on_the_sign": {"heaped less flat, for the whole cluster (positive if flat is lower)": "too close to tell, as a value is within 0.05 eV of zero", "binding per atom, against lone adatoms": "all 3 methods agree"}, "structures_in_r²SCAN+rVV10": {"surface_cell_ang": [[11.56, 0.0], [-1.57, 11.45]], "flat": {"shape": "three-dimensional", "raised_atoms": 0, "distances_between_neighbours_ang": [2.4, 2.48, 2.48, 2.49, 2.5, 2.6], "each_atom's_nearest_in_the_slab_ang": ["H 2.98, H 3.02", "N 2.13, N 2.16", "N 2.15, N 2.17", "H 2.67, H 2.89", "H 2.24"], "heights_over_the_clean_slab's_highest_atom_but_H_ang": [1.37, 0.46, 0.53, 1.09, 0.86], "largest_move_of_a_slab_atom_but_H_ang": 0.52, "bader_charge_e": -0.62, "atoms'_Hirshfeld_moments_muB": [0.0, 0.0, 0.0, 0.0, 0.0], "moment_of_the_cell_muB": 0.0, "highest_filled_and_lowest_empty_level_on_the_mesh_from_the_vacuum_eV": [-4.2, -3.44], "binding_within_the_cluster_lifted_off_and_frozen_eV": 14.12, "binding_of_that_frozen_cluster_to_the_slab_eV": 7.05, "distance_to_its_periodic_image_ang": 7.4, "atoms_from_its_middle_ang": ["Pt -1.47 1.35 0.51", "Pt 0.74 2.02 -0.40", "Pt -1.90 -0.95 -0.33", "Pt 0.46 -0.38 0.23", "Pt 2.17 -2.04 0.00"], "nearest_slab_atoms_ang": ["N 2.81 2.25 -0.86", "N -1.82 -3.03 -0.87", "N 0.73 4.14 -0.84", "N -3.97 -1.34 -0.86", "H 1.58 -1.65 -2.12", "H -0.60 0.20 -2.15", "H 3.22 1.37 -0.55", "H -0.90 -3.31 -0.54", "H 3.23 2.98 -0.28", "H -4.25 -2.22 -0.45", "H -2.50 -3.56 -0.33", "H -0.15 4.56 -0.53", "H 1.46 4.62 -0.31", "H 3.28 -3.15 -2.21", "H -4.64 -0.66 -0.50", "H 4.37 -0.41 -0.55", "H -2.57 1.97 -2.19", "H 0.67 -4.66 -0.28", "N -2.50 -1.70 -3.22", "Si -4.07 -1.30 -2.65", "Si 0.88 4.39 -2.60", "Si -1.88 -3.19 -2.67", "Si 3.07 2.48 -2.61", "N 1.55 -1.48 -3.15", "N -0.15 3.24 -3.33", "N 2.06 1.32 -3.35", "N -0.65 0.43 -3.15", "Si 0.39 1.63 -3.74"]}, "heaped": {"shape": "three-dimensional", "raised_atoms": 3, "distances_between_neighbours_ang": [2.45, 2.46, 2.48, 2.5, 2.51, 2.52, 3.25], "each_atom's_nearest_in_the_slab_ang": ["N 2.08, N 2.20", "N 2.08, N 2.20", "H 3.03, H 3.09, H 3.21, H 3.28, H 3.30", "H 3.12, H 3.30, H 3.34, H 3.50", "H 2.43"], "heights_over_the_clean_slab's_highest_atom_but_H_ang": [0.51, -0.71, 1.35, 1.44, 1.01], "largest_move_of_a_slab_atom_but_H_ang": 0.37, "bader_charge_e": -0.62, "atoms'_Hirshfeld_moments_muB": [0.0, 0.0, 0.0, 0.0, 0.0], "moment_of_the_cell_muB": 0.0, "highest_filled_and_lowest_empty_level_on_the_mesh_from_the_vacuum_eV": [-4.34, -3.0], "binding_within_the_cluster_lifted_off_and_frozen_eV": 14.33, "binding_of_that_frozen_cluster_to_the_slab_eV": 6.77, "distance_to_its_periodic_image_ang": 7.6, "atoms_from_its_middle_ang": ["Pt 0.47 1.88 -0.21", "Pt 0.44 -1.14 -1.43", "Pt 1.42 -2.06 0.63", "Pt -0.38 -0.29 0.72", "Pt -1.94 1.61 0.29"], "nearest_slab_atoms_ang": ["N 0.71 3.89 -0.70", "N 1.54 -1.93 -3.01", "N 2.60 1.76 -0.70", "N -0.69 0.01 -2.92", "H -2.83 1.75 -1.96", "H -1.27 0.43 -2.18", "H 2.19 -2.56 -2.52", "H 2.73 0.77 -0.47", "H -0.13 4.41 -0.39", "H 1.51 4.28 -0.22", "H 3.16 2.28 -0.04", "H -1.18 -3.34 -0.25", "H 0.71 -4.92 -0.27", "Si 2.54 -0.65 -3.67", "Si 0.82 4.00 -2.46", "Si 0.53 -2.98 -4.00", "N 1.99 0.93 -3.26", "N -0.22 2.85 -3.19", "H 4.17 -0.78 -0.42", "Si 0.33 1.26 -3.62", "Si -1.66 -1.05 -3.96", "H -3.37 -1.45 -0.23", "Si 2.98 2.05 -2.42", "N -0.37 -4.02 -2.98"]}}, "lone_adatom": {"binding_against_the_free_atom_eV": {"r²SCAN+rVV10": 2.75, "PBEsol": 3.37, "rev-vdW-DF2": 2.79}, "in_r²SCAN+rVV10": {"each_atom's_nearest_in_the_slab_ang": ["N 2.10, H 2.12, N 2.13"], "heights_over_the_clean_slab's_highest_atom_but_H_ang": [-0.68], "largest_move_of_a_slab_atom_but_H_ang": 0.62, "bader_charge_e": -0.24, "atoms'_Hirshfeld_moments_muB": [0.0], "moment_of_the_cell_muB": 0.0, "highest_filled_and_lowest_empty_level_on_the_mesh_from_the_vacuum_eV": [-3.85, -0.93]}}, "free_atom's_unpaired_electrons": {"r²SCAN+rVV10": 2.0, "PBEsol": 2.0, "rev-vdW-DF2": 2.0, "HSE06+D3(BJ)": 2.0}, "bulk_metal_cohesive_energy_eV": {"r²SCAN+rVV10": 6.11, "PBEsol": 6.41, "rev-vdW-DF2": 5.9}, "clean_slab_in_r²SCAN+rVV10": {"band_edges_from_the_vacuum_on_a_2x2_mesh_through_Gamma_eV": [-4.8, -0.71]}, "other_runs": "Those of the lone adatom, the clean slab and the other references are in this pair's record of two atoms, and each smaller cluster's in its own.", "notes_on_the_results": {"doubts": ["The lone adatom lies 0.7 Å below the slab's highest atom but H, and so in the surface or a hollow of it.", "Under the flat cluster, a slab atom over 4.5 Å away moved by 0.9 Å, so its energy may include a change of the surface itself.", "An atom of the heaped cluster lies 0.7 Å below the slab's highest atom but H, and so in the surface or a hollow of it.", "The flat cluster rests on top of the surface's caps, 1.2 Å higher than the foot of the heaped one, which reaches between them, so heaped less flat isn't a preference of shape. Starts at the lone adatom's depth left no lower intact flat one, though a flat one between them may have been missed.", "With 4 Pt a reacted structure lies lower in r²SCAN+rVV10, so the intact ones that the energies use are only metastable.", "The program questioned the state or energy of the free atom in PBEsol (fractionally_occupied_shell) and the free atom in rev-vdW-DF2 (fractionally_occupied_shell)."]}, "run_times": ["relaxations with a learned potential, and not DFT, 5 runs (125 atoms): 2 to 54 s each on one shared H100.", "search for a cluster's structures on the learned potential PET-MAD-S v1.6.0 (125 atoms): 1,238 s on 8 vCPUs (AMD EPYC).", "search for a cluster's structures on the learned potential PET-OMat-S v1.0.0 (125 atoms): 1,425 s on 8 vCPUs (AMD EPYC).", "r²SCAN+rVV10 points of a first look at a cluster, in the DFT code, 12 runs (125 atoms): 11 to 16 s each on one H100.", "r²SCAN+rVV10 points of a first look at a cluster (first steps chosen on PET-MAD-S v1.6.0, corrected to them), in the DFT code, 20 runs (125 atoms): 21 to 41 s each on one H100.", "r²SCAN+rVV10 points of a first look at a cluster (first steps chosen on PET-OMat-S v1.0.0, corrected to them), in the DFT code, 15 runs (125 atoms): 20 to 65 s each on one H100.", "r²SCAN+rVV10 points that relax a cluster (first steps chosen on PET-OMat-S v1.0.0, corrected to them), in the DFT code (125 atoms): 16 s on one H100.", "r²SCAN+rVV10 points that relax a cluster, in the DFT code, 4 runs (125 atoms): 11 to 14 s each on one H100.", "r²SCAN+rVV10 points that relax a cluster (first steps chosen on PET-MAD-S v1.6.0, corrected to them), in the DFT code (125 atoms): 16 s on one H100.", "r²SCAN+rVV10 points that relax a cluster, with the search for lower states, in the DFT code, 3 runs (125 atoms): 28 to 30 s each on one H100.", "search for a cluster's structures at the lone adatom's depth, on the learned potential PET-MAD-S v1.6.0, 3 runs (125 atoms): 323 to 487 s each on 16 vCPUs (AMD EPYC, Intel Xeon).", "search for a cluster's structures at the lone adatom's depth, on the learned potential PET-OMat-S v1.0.0, 3 runs (125 atoms): 239 to 385 s each on 16 vCPUs (AMD EPYC, Intel Xeon).", "PBEsol points that relax a cluster, with the search for lower states, in the DFT code, 2 runs (125 atoms): 25 s each on one H100.", "rev-vdW-DF2 points that relax a cluster, with the search for lower states, in the DFT code, 2 runs (125 atoms): 23 to 26 s each on one H100.", "r²SCAN+rVV10 single points of a cluster lifted off its slab, with the search for lower states, in the DFT code, 2 runs (5 atoms): 17 to 18 s each on one H100."]}